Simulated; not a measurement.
{"material": "Re3B", "structure_type": "space group Cmcm", "space_group": "Cmcm (63)", "method": "Plane-wave PAW DFT, on a perfect, fully ordered crystal. r²SCAN, PBEsol and RPBE each relaxed it at 0 K within its space group, and searched its primitive cell for a lower electronic or magnetic state. Each keeps its own lattice. The main method is r²SCAN, whose lattice and moments any further method takes, with no such search. Spin–orbit coupling is left out unless it's named. The values are thermal means at 295 K over the interpolated bands' Fermi surface, of both spins. ρλ is the resistivity times the mean free path if every state has the same path, and at equal specularity and reflection a lower one usually means that walls and grain boundaries cost less. Its mean is that of the mean conductivity. The ballistic conductance is per area of the named plane. Sheets are counted in the double-zone scheme where the space group sticks bands together. A separate HSE06 run did search for a lower state, and the doubts give its result. These values have no lab check of their own.", "conventional_cell_by_method": {"r²SCAN": {"a_A": 2.8972, "b_A": 9.3407, "c_A": 7.28}, "PBEsol": {"a_A": 2.8824, "b_A": 9.3268, "c_A": 7.2688}, "RPBE": {"a_A": 2.9165, "b_A": 9.43, "c_A": 7.3648}}, "primitive_cell_in_r²SCAN": {"vectors_A": [[1.4486, -4.6703, 0.0], [1.4486, 4.6703, 0.0], [0.0, 0.0, 7.28]], "fractional_sites": [["Re", 0.9244, 0.0756, 0.25], ["Re", 0.0756, 0.9244, 0.75], ["Re", 0.6335, 0.3665, 0.0646], ["Re", 0.3665, 0.6335, 0.5646], ["Re", 0.6335, 0.3665, 0.4354], ["Re", 0.3665, 0.6335, 0.9354], ["B", 0.2457, 0.7543, 0.25], ["B", 0.7543, 0.2457, 0.75]]}, "doubts": ["Some of these results are doubtful; see the notes after them."], "by_method": {"r²SCAN": {"rho_lambda_1e-16_ohm_m2": {"along a": 7.24, "along b": 15.9, "along c": 8.29, "mean": 9.33}, "ballistic_conductance_1e15_S_m2": {"(001)": 0.831, "(100)": 0.92, "(010)": 0.537, "(110)": 0.898, "(101)": 0.934, "(011)": 0.771, "(111)": 0.912, "mean over all planes": 0.804}, "area_of_both_spins_per_A2": 32.8, "mean_speed_1e5_m_s": 5.16, "states_per_eV_and_atom": 0.557}, "PBEsol": {"rho_lambda_1e-16_ohm_m2": {"along a": 7.19, "along b": 15.1, "along c": 8.28, "mean": 9.2}, "ballistic_conductance_1e15_S_m2": {"(001)": 0.833, "(100)": 0.928, "(010)": 0.558, "(110)": 0.907, "(101)": 0.942, "(011)": 0.78, "(111)": 0.921, "mean over all planes": 0.815}, "area_of_both_spins_per_A2": 33.2, "mean_speed_1e5_m_s": 4.99, "states_per_eV_and_atom": 0.578}, "RPBE": {"rho_lambda_1e-16_ohm_m2": {"along a": 7.4, "along b": 15.3, "along c": 8.58, "mean": 9.46}, "ballistic_conductance_1e15_S_m2": {"(001)": 0.803, "(100)": 0.901, "(010)": 0.549, "(110)": 0.882, "(101)": 0.915, "(011)": 0.756, "(111)": 0.895, "mean over all planes": 0.793}, "area_of_both_spins_per_A2": 32.3, "mean_speed_1e5_m_s": 4.81, "states_per_eV_and_atom": 0.602}, "r²SCAN with spin–orbit coupling": {"rho_lambda_1e-16_ohm_m2": {"along a": 7.63, "along b": 19.2, "along c": 9.3, "mean": 10.3}, "ballistic_conductance_1e15_S_m2": {"(001)": 0.737, "(100)": 0.859, "(010)": 0.461, "(110)": 0.833, "(101)": 0.871, "(011)": 0.681, "(111)": 0.846, "mean over all planes": 0.727}, "area_of_both_spins_per_A2": 29.6, "mean_speed_1e5_m_s": 4.71, "states_per_eV_and_atom": 0.579}, "LAK": {"rho_lambda_1e-16_ohm_m2": {"along a": 7.34, "along b": 16.8, "along c": 8.13, "mean": 9.41}, "ballistic_conductance_1e15_S_m2": {"(001)": 0.843, "(100)": 0.912, "(010)": 0.518, "(110)": 0.889, "(101)": 0.927, "(011)": 0.772, "(111)": 0.904, "mean over all planes": 0.797}, "area_of_both_spins_per_A2": 32.5, "mean_speed_1e5_m_s": 5.3, "states_per_eV_and_atom": 0.544}, "TASK": {"rho_lambda_1e-16_ohm_m2": {"along a": 7.28, "along b": 16.1, "along c": 8.32, "mean": 9.38}, "ballistic_conductance_1e15_S_m2": {"(001)": 0.828, "(100)": 0.915, "(010)": 0.531, "(110)": 0.894, "(101)": 0.929, "(011)": 0.767, "(111)": 0.907, "mean over all planes": 0.799}, "area_of_both_spins_per_A2": 32.6, "mean_speed_1e5_m_s": 5.38, "states_per_eV_and_atom": 0.534}, "HSE06": {"rho_lambda_1e-16_ohm_m2": {"along a": 7.35, "along b": 16.5, "along c": 8.28, "mean": 9.46}, "ballistic_conductance_1e15_S_m2": {"(001)": 0.831, "(100)": 0.907, "(010)": 0.523, "(110)": 0.886, "(101)": 0.921, "(011)": 0.762, "(111)": 0.899, "mean over all planes": 0.793}, "area_of_both_spins_per_A2": 32.3, "mean_speed_1e5_m_s": 5.95, "states_per_eV_and_atom": 0.478}}, "mean_rho_lambda": {"range_across_methods_as_percent_of_their_mean": 12.0, "over_copper's_in_the_same_functional": {"r²SCAN": 1.42, "PBEsol": 1.41, "RPBE": 1.37, "r²SCAN with spin–orbit coupling": 1.57, "LAK": 1.43, "TASK": 1.43, "HSE06": 1.44}}, "sheets_in_r²SCAN_at_0_K_with_at_least_1_percent_of_the_area": [{"copies": 1, "form": "open", "percent_of_the_area": 62.0, "mean_speed_1e5_m_s": 4.37}, {"copies": 1, "form": "open", "percent_of_the_area": 37.0, "mean_speed_1e5_m_s": 6.32}, {"copies": 4, "form": "closed, around electrons", "percent_of_the_area": 1.0, "mean_speed_1e5_m_s": 3.51}], "percent_of_the_projected_states_within_0.1_eV_of_the_Fermi_level_in_r²SCAN": {"Re s": 1, "Re p": 1, "Re d": 92, "B s": 1, "B p": 4}, "notes_on_the_results": {"doubts": ["In r²SCAN and r²SCAN with spin–orbit coupling the program warned that its phonons hadn't converged with their meshes.", "Its lattice has imaginary harmonic phonons at 295 K in r²SCAN, PBEsol, RPBE and r²SCAN with spin–orbit coupling, of up to 2.4i meV. Whether the real crystal keeps this structure wasn't calculated.", "In HSE06 the program warned of a possible lower state, with a gap or unpaired spins, though true metals can get that warning too. A search of the primitive cell found none."]}, "run_times": ["r²SCAN relaxation of the crystal, with a search for lower electronic states, in the DFT code (8 atoms): 221 s on 32 vCPUs (AMD EPYC 9755).", "PBEsol relaxation of the crystal, with a search for lower electronic states, in the DFT code (8 atoms): 88 s on 32 vCPUs (AMD EPYC).", "RPBE relaxation of the crystal, with a search for lower electronic states, in the DFT code (8 atoms): 84 s on 32 vCPUs (AMD EPYC).", "r²SCAN Fermi surface, in the DFT code (8 atoms): 36 s on 16 vCPUs (AMD EPYC).", "PBEsol Fermi surface, in the DFT code (8 atoms): 26 s on 16 vCPUs (Intel Xeon 6975P-C).", "RPBE Fermi surface, in the DFT code (8 atoms): 28 s on 16 vCPUs (Intel Xeon 6975P-C).", "r²SCAN with spin–orbit coupling Fermi surface, in the DFT code (8 atoms): 124 s on 16 vCPUs (Intel Xeon).", "LAK Fermi surface, in the DFT code (8 atoms): 79 s on 16 vCPUs (Intel Xeon Platinum 8488C).", "TASK Fermi surface, in the DFT code (8 atoms): 24 s on 16 vCPUs (AMD EPYC).", "HSE06 Fermi surface, in the DFT code (8 atoms): 209 s on 16 vCPUs (Intel Xeon).", "HSE06 Fermi surface after a search for lower electronic states, in the DFT code (8 atoms): 440 s on 16 vCPUs (Intel Xeon 6975P-C)."]}